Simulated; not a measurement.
{"formula": "BaAuIn2Ga", "space_group": "I4mm", "property": "orbital make-up of the electronic states", "method": {"name": "r²SCAN, with Löwdin's projections of the states", "program": "our DFT code", "known_error": "In our tests on 61 crystals, our DFT code and VASP agreed within 0.05 eV on a centre and 1 point on a share nine times in ten, but another choice of orbitals often changes a share by 10 to 60% of itself, and typically moves a centre by 0.1 eV, or by 0.3 for an early metal's d and 0.7 for a metal's p."}, "notes": ["Our DFT code projects the states on free atoms' orbitals, made orthogonal by Löwdin's method, and our own script averages over energy, so counts and shares are approximate.", "A shell's centre is the mean energy of the middle 80% of its filled states, over all its element's atoms, and its marks are the means around their 10% and 90% points. Its count includes its share of the bonds, so a formally empty shell has one too.", "Energies are from the Fermi level, and states are counted down to −12 eV, or −17 for Ba 5p, In 5s, In 5p, Ga 4s and Ga 4p. A shell may have gaps between its marks, so its centre is a mean and needn't be a level. Weight in a distant band can pull a mark far out, and the centre too.", "Densities of states are of both spins, and are converged to about 5%, except beside narrow peaks and in dips. Those at the Fermi level are averaged over about 0.1 eV, so beside a steep edge they take in its tail.", "The rest of the states lies in shells that aren't named, such as most elements' outer s, or in no orbital, as between the atoms. Most metals' empty p shells aren't projected on, so their neighbours' counts and shares take in part of that weight.", "The empty d shell of Ba is projected on for the shares, and not for the counts.", "The d shell of Ba is wide enough to take in part of the neighbours' states, so its weight at the Fermi level can be too high.", "These states are calculated without spin–orbit coupling, which would split Au 5d, Ba 5p and In 5p."], "structure": {"cell": {"a": 4.685, "c": 11.765}, "sites": [["Ba", "2a", 0, 0, 0], ["Au", "2a", 0, 0, 0.3856], ["In", "4b", 0, 0.5, 0.2485], ["Ga", "2a", 0, 0, 0.605]], "relaxed_in": "r²SCAN", "starting_structure": "a guess, made by putting other elements into another crystal's structure, and relaxing or resizing it with learned potentials"}, "values": {"filled_shells": {"Ba 5p": {"electrons_per_atom": 6.0, "centre_eV": -13.68, "lower_mark_eV": -13.8, "upper_mark_eV": -13.0}, "Au 5d": {"electrons_per_atom": 9.6, "centre_eV": -4.81, "lower_mark_eV": -5.7, "upper_mark_eV": -3.8}, "In 5s": {"electrons_per_atom": 1.2, "centre_eV": -5.38, "lower_mark_eV": -8.5, "upper_mark_eV": -1.6}, "In 5p": {"electrons_per_atom": 2.2, "centre_eV": -3.02, "lower_mark_eV": -7.9, "upper_mark_eV": -0.5}, "Ga 4s": {"electrons_per_atom": 1.3, "centre_eV": -6.09, "lower_mark_eV": -8.6, "upper_mark_eV": -2.1}, "Ga 4p": {"electrons_per_atom": 2.5, "centre_eV": -2.63, "lower_mark_eV": -7.4, "upper_mark_eV": -0.5}}, "states_at_the_fermi_level_per_eV_per_atom": 0.37, "mean_states_per_eV_per_atom_in_ranges_from_the_fermi_level": {"−1.5 to 0 eV": 0.48, "−0.3 to 0 eV": 0.38, "0 to 0.3 eV": 0.38, "0 to 1.5 eV": 0.3}, "shares_at_the_fermi_level_percent": {"In 5p": 37, "Ba 5d": 23, "Ga 4p": 17, "In 5s": 8, "Au 5d": 4, "Ga 4s": 2, "the rest": 8}, "states_at_the_fermi_level_per_eV_per_atom_of_its_element": {"Ba 5d": 0.43, "Au 5d": 0.078, "In 5s": 0.076, "In 5p": 0.35, "Ga 4s": 0.029, "Ga 4p": 0.32}}, "ground_state": {"method": "r²SCAN", "program": "our DFT code", "energy_above_hull_meV_per_atom": 0, "magnetic_order": "none"}, "notes_on_the_results": {"notes": ["Within 1.5 eV of the Fermi level the density of states, per eV and atom and averaged over about 0.1 eV, is highest (0.70) at −1.05 eV. It stays above half of that from −1.33 to +0.58 eV. Within 1.5 eV of the Fermi level it is lowest (0.19) at +1.30 eV."]}, "run_times": {"this_property": ["Our DFT code, r²SCAN single point with density of states, 2 runs (5 atoms, 8×8×8 k-mesh, 15×15×15 k-mesh for the density of states): 52 to 75 s each on 4 vCPUs (AMD EPYC).", "Of these, the runs added for the analysis of the shells (methods run: r²SCAN) used 3.5 vCPU-minutes.", "Of these, the runs added for the analysis of the Fermi level (methods run: r²SCAN) used 5.0 vCPU-minutes.", "A calculation may also rest on runs that weren't added for it."]}}